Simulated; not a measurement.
{"formula": "Li2UPd5", "space_group": "I4/mmm", "property": "Bader charges", "method": {"name": "r²SCAN, with Bader's analysis of the density", "program": "our DFT code", "known_error": "In our tests on over 100 crystals, our DFT code's and VASP's mean charges of an element differed by 0.01 e in the median, and by about 0.3 e at most, in perchlorates, where our DFT code's match a calculation with all the electrons."}, "notes": ["Sites are numbered by element in the order of the structure's list, and are given only where an element's atoms differ by 0.05 e or more.", "A Bader charge is not an oxidation state: in a salt it's usually smaller, and in an alloy it also counts how the atoms share the space.", "Our own script averages the atoms' charges, and gives any maximum of the density on a bond between two like atoms of a non-metal or metalloid to those atoms.", "Electrons between the atoms, as in an electride, count as an atom's unless the density has a maximum there.", "The values leave out spin–orbit coupling.", "The remaining notes are on the crystal's structure and ground state.", "A partly filled 5f shell has several states in r²SCAN, and a calculation can end in one that is up to 0.1 eV per atom above the lowest, with another gap and another ranking of the magnetic orders. In our tests, r²SCAN's volumes for metals with moments on uranium ran from 4% too small to 7% too large.", "DFT can miss strong correlation in the 5f bands of uranium, so the real states at the Fermi level may be quite different.", "r²SCAN can give a metal moments that are too large, or that the real one lacks, and can choose the wrong order."], "caution": "The crystal's structure or ground state is in some doubt; see the notes after the results.", "values": {"mean_charges_e": {"Li": 0.84, "U": 1.57, "Pd": -0.65}, "charges_of_unlike_sites_e": {"Pd1": -0.43, "Pd2": -0.71}, "mean_basin_volumes_Å3": {"Li": 3.0, "U": 17.9, "Pd": 19.7}}, "structure": {"cell": {"a": 4.183, "c": 14.007}, "sites": [["Li", "4e", 0, 0, 0.2505], ["U", "2a", 0, 0, 0], ["Pd", "2b", 0, 0, 0.5], ["Pd", "8g", 0, 0.5, 0.1398]], "relaxed_in": "r²SCAN", "starting_structure": "a guess, made by putting other elements into another crystal's structure, and relaxing or resizing it with learned potentials"}, "ground_state": {"method": "r²SCAN", "program": "our DFT code", "energy_above_hull_meV_per_atom": 0, "magnetic_order": "antiferromagnetic"}, "notes_on_the_results": {"notes": ["The remaining notes are on the crystal's structure and ground state.", "The ground state's moments on uranium are the spins alone, without the orbital moments that spin–orbit coupling brings. The real moments on uranium, and their order, may be quite different, and in many such metals they vanish.", "Spin–orbit coupling takes the ground state's density of states at the Fermi level from 0.38 to 0.47 per eV per atom."]}, "run_times": {"this_property": ["Our DFT code, r²SCAN single point with Bader charges (16 atoms, 400 k-points, spin-polarised): 97 s on 16 vCPUs (Intel Xeon)."]}}